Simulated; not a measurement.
{"reaction": "Ga(CH3)3 + GeH2 → Ga(GeH2CH3)(CH3)2", "what": "Insertion in the gas: GeH2 inserts into the Ga–CH3 bond.", "about": "One reaction of two uncharged molecules in the gas. The first is a precursor for atomic layer or chemical vapour deposition, a fragment of one or the product of its earlier exchanges, and the other a co-reactant, etchant, by-product or radical that it may meet. Such reactions run where doses overlap, and are only analogues of those on a surface. The reaction was listed by rule, so the same pair may react faster in another way, and its molecules may never have been made. Each is taken as a monomer, though some, such as BH3 and many of Al's, dimerise. Formulas show which atoms are joined, and no multiple bonds.", "method": {"program": "PySCF 2.15.1, in Gaussian basis sets with density fitting. Elements beyond Kr have scalar-relativistic core potentials, and lighter ones no relativity.", "search": "The learned potential OrbMol-v2 searched each molecule's shapes, conformers and spins. It sought the path from random guesses with the bonds half made, and by drawing the free molecules together, and followed each saddle down on both sides. Isomers of one complex are taken to interconvert freely.", "structures": "The lowest few forms of each molecule and the lowest path's saddles were relaxed in ωB97X-D3(BJ), in def2-TZVP with def2-SVP on C and H. So were that path's intermediates, and the reactants' complex and the deepest one where the potential binds them by over 34 kJ/mol, in one whole spin. That functional also gave the harmonic vibrations (by finite differences), the dipoles, the Mayer bond orders and the Hirshfeld charges, whose free atoms are spherical, spin-restricted Hartree–Fock ones.", "energies": "Single points on those structures in def2-TZVPD, with no counterpoise correction. ωB97M-V is the main method, and each molecule has the spin that is lowest in it. Open shells are unrestricted, and so is a singlet saddle, pair's complex or molecule with a partly filled d shell, where ωB97X-D3(BJ) finds that lower. Those states were tested for stability only in that functional, from which the others start. The d⁰ molecules of Cr, Ru and Os were tested too, unless a doubt says otherwise, but are taken as open shells only where all four functionals prefer that by 8 kJ/mol or more, since exact exchange favours it. Other singlet molecules are restricted and untested. r²SCAN has no exact exchange, and usually puts barriers too low. Spin–orbit coupling is left out, but for the levels of free O, OH and halogen atoms, which are from separate first-order PBE0 runs in our DFT code.", "CCSD(T)": "On restricted Hartree–Fock orbitals with a frozen core, in def2-TZVPP, plus MP2's change on going to def2-QZVPP. It isn't extrapolated to a complete basis. Transition metals' outer s and p shells, and the d shells of Ga to Br and In to I, are correlated in these valence bases with no counterpoise correction, which overbinds their saddles and complexes (by up to 26 kJ/mol, or 39%, in a few tests in MP2).", "thermal_terms": "Ideal gases at 1 bar, of rigid rotors with unscaled harmonic vibrations, each in one conformer. The entropy of modes under about 100 cm⁻¹ is damped by Grimme's formula. All the methods share these terms.", "rates": "Transition-state theory from the free reactants over each saddle, with Eckart's tunnelling. That is in series with their meeting, as hard spheres 5 Å across, and with the products' parting, by detailed balance with such a meeting (or for a single product, with its falling apart at kT/h). They're forward rates, in the limit of high pressure, with any complex in a steady state. An error of 10 kJ/mol changes one eightfold at 300 °C. The shared entropies' error can be tenfold too, and isn't in the spread."}, "known_errors": ["Against measurements on small molecules, ωB97M-V missed three of our five marks. Its reaction enthalpies are off by 7 kJ/mol on average (8%) in 27 cases with no transition metal, which passed, and by 20 (24%) in 14 with one, which missed. Its 16 rates of abstraction are off threefold on average, which passed. Its 12 other rates are off twentyfold, and their changes between like cases by 106%, which missed. The worst are its only two of transition metals: Ti(NMe2)4 with NH3 is ten million times too slow, for no known reason, and Fe(CO)4 with H2, which changes spin, 20,000 times too fast. Its 20 activation energies are off by 7 kJ/mol (42%), which missed. In that order CCSD(T), which lacks that Ti case, is off by 6%, 16%, elevenfold, eightfold and 21%. Four more cases have no calculated rate. Nearly all the rates are of silanes and germanes, and none is of Mo, W, Ru, Rh or Ir, nor of an exchange between centres, a silylation, an addition to an oxo or a transfer of O.", "In 47 random cases with a rate, most of them small, a separate search from other random starts gave one over ten times higher in 1 (2%), by 300,000 times, and over ten times lower in 2.", "DFT refines only the potential's lowest saddle for a stage, unless that fails. "], "molecules": {"Ga(CH3)3": {"spin": "singlet", "reacting_bonds": ["Ga–C 1.97 Å, order 1.03"], "charges_e": ["Ga +0.52"], "dipole_D": 0.0, "symmetry_number": 6}, "GeH2": {"spin": "singlet", "dipole_D": 0.05, "symmetry_number": 2}, "Ga(GeH2CH3)(CH3)2": {"spin": "singlet", "reacting_bonds": ["Ga–Ge 2.43 Å, order 0.90", "Ge–C 1.96 Å, order 1.07"], "charges_e": ["Ga +0.43", "Ge +0.13"], "dipole_D": 1.1, "symmetry_number": 1}}, "the_parted_bond_in_the_product": "Ga–C 3.67 Å, order 0.00", "reaction_enthalpy_at_298_K_kJ_mol": {"ωB97M-V": -177.4, "PW6B95-D3(BJ)": -182.8, "PBE0-D3(BJ)": -199.1, "r²SCAN-D4": -202.0, "CCSD(T)": -190.1, "range": "24.6 kJ/mol, 13% of their mean size", "signs": "agree"}, "of_which_zero_point_kJ_mol": 16.1, "reaction_entropy_at_298_K_J_mol_K": -142.9, "ωB97M-V_reaction_free_energy_at_1_bar_kJ_mol": {"100 °C": -123.7, "200 °C": -108.9, "300 °C": -94.1, "400 °C": -79.5}, "paths": [{"whole_spin": "singlet", "tries": 64, "path": "The lowest found. A lower one may exist.", "stages": [{"no_barrier": "On the potential the free reactants can fall together into the product with no barrier. ωB97X-D3(BJ) single points at 24 places on that approach, from +2 to -218 kJ/mol over those molecules in their lowest spins, show none over 4 kJ/mol, though one between two of them wouldn't show, and that functional and basis tend to bind more than ωB97M-V does."}]}], "rates": {"no_saddle": "The methods enter only by the reaction's free energy, so their agreement says nothing of the rate's error.", "°C": [100, 200, 300, 400], "log10_rate_constant_cm3_per_molecule_and_s": {"hard spheres": [-9.5, -9.4, -9.4, -9.4]}, "ωB97M-V_log10_chance_per_collision": [0.0, 0.0, 0.0, 0.0], "ωB97M-V_limited_at_300_°C_by": "the reactants' meeting, so this is only a ceiling, and the need to line up can make the real rate far lower"}, "doubts": ["A single product has to lose its energy in collisions, so at a reactor's low pressure the rate can be far lower, or the product may fall apart in another way."], "run_times": ["search over shapes, conformers and spins, with the learned potential OrbMol-v2, 3 runs (3 to 16 atoms): 9 to 41 s each on 4 vCPUs (AMD EPYC, Intel Xeon).", "ωB97X-D3(BJ) relaxations and vibrations, and single points in four functionals, in PySCF, 2 runs (3 to 13 atoms): 19 to 341 s each on 4 vCPUs (AMD EPYC, Intel Xeon).", "ωB97X-D3(BJ) relaxations and vibrations, and single points in four functionals, in PySCF (16 atoms): 807 s on 8 vCPUs (Intel Xeon).", "search for a reaction's path, with the learned potential OrbMol-v2 (16 atoms): 363 s on 16 vCPUs (AMD EPYC).", "ωB97X-D3(BJ) single points along a path, in PySCF (16 atoms): 173 s on 8 vCPUs (Intel Xeon).", "CCSD(T) in a triple-zeta basis, and MP2 in that and a quadruple-zeta one, in PySCF (13 atoms): 567 s on 8 vCPUs (Intel Xeon).", "CCSD(T) in a triple-zeta basis, and MP2 in that and a quadruple-zeta one, in PySCF (3 atoms): 7 s on 4 vCPUs (AMD EPYC).", "CCSD(T) in a triple-zeta basis, and MP2 in that and a quadruple-zeta one, in PySCF (16 atoms): 656 s on 16 vCPUs (AMD EPYC)."]}